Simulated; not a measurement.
{"material": "Pnma PtSi(011) on I4/mmm BaO₂(110)", "family": "metals on semiconductors and insulators", "design": {"substrate": "BaO2", "film": "PtSi", "fit": 1}, "method": "One abrupt interface between two stoichiometric slabs in vacuum, at 0 K, with the film strained to the substrate. Each crystal was relaxed beforehand in r²SCAN+rVV10 in VASP. The learned potential PET-MAD ranked its faces and endings, and with D3 chose the arrangement, and but for a ferromagnet set the film's thinning and inner displacements and each slab's far face, which DFT holds as they are. r²SCAN+rVV10 in our DFT code (PAW, 480 eV, dipole correction) relaxed up to 6 Å on each side of the interface, and the same atoms of each slab alone, for up to three pairs of endings. The values are those of the pair with the highest work of separation less what its two cuts cost in the potential. Band edges are those of the unstrained bulk crystals in HSE06, plus any spin–orbit shift from r²SCAN in VASP, lined up by the atoms' potentials in each slab's middle, and followed to the interface along any field there.", "check_against_measurements": {"summary": "The barriers were compared with published measurements on 249 pairs, whatever face was measured and with a pair's two barriers related by its measured gap, and were 0.45 eV off for electrons and 0.53 for holes (root mean square), with the largest misses on wide gaps. Their differences between two substrates under one metal beat predicting none, though for electrons only narrowly without the gaps of over 5 eV, but those between two metals on one substrate didn't: they were 0.44 eV off against 0.38, though 70% of those measured at 0.2 eV or more had the right sign. The works were compared with those of 62 pairs, mostly from liquid drops on ceramics or glass and then raised by 28% (the median by which the solid metals' calculated surface energies exceed their liquids' measured surface tensions), and were 0.76 J/m² too high on average, most of all on nitrides, SiC and diamond, and their differences were worse than predicting none (1.04 against 0.54 J/m²). The dipole is unchecked. Where two metals' barriers were calculated to differ by 0.65 eV or more, the measured difference was typically a third of that, so a ranking of metals is the calculation's, and may not hold in real contacts. The 25 electron barriers that were calculated at 0.6 eV or less, with 1.5 eV or more for holes, were 0.5 eV too low on average. About a fifth of the library was added after this comparison: most of its magnets, ordered alloys and semimetals, every crystal of over 24 atoms, and those with Pr, Nd or a noble gas. Eleven electron barriers with those metals, seven of them Cr's, were then 0.77 eV off, or 0.43 without Cr on BN, which was 2.2 eV too low. Three more were stopped unfinished.", "properties": {"electron barrier": {"bar": "missed, with an error in a change of substrate of 0.63 eV, against a bar of 0.40 and 1.31 for predicting no change", "least_change_taken_as_resolved": "0.65 eV"}, "hole barrier": {"bar": "missed, with an error in a change of substrate of 0.80 eV, against a bar of 0.40 and 1.71 for predicting no change", "least_change_taken_as_resolved": "0.8 eV"}}, "failed": {"a barrier's change between two metals on one substrate": "an error of 0.44 eV, against a bar of 0.40 and 0.38 for predicting no change", "work of separation": "an error in a change of 1.04 J/m², against a bar of 0.45 and 0.54 for predicting no change"}}, "warnings": ["Nothing tests whether the two crystals would react, or whether this interface could be grown. Other faces, endings or oxygen contents can give very different values."], "caution": "Some of these results are doubtful; see the notes after them.", "substrate": {"formula": "BaO2", "space_group": "I4/mmm", "lattice_lengths_A": [3.79, 3.79, 6.813], "face": "(110)", "cells_in_the_ending": 1, "outer_planes_before_relaxing": "BaO₂, BaO₂ at 2.7 Å", "hse06_gap_eV": 3.86, "spin_orbit_coupling_included": true, "bare_ionisation_energy_eV": 4.48, "bare_electron_affinity_eV": 0.62}, "film": {"formula": "PtSi", "space_group": "Pnma", "lattice_lengths_A": [5.611, 3.606, 5.932], "face": "(011)", "cells_in_the_ending": 1, "outer_planes_before_relaxing": "Si₂, Pt₂ at 0.9 Å, Pt₂ at 1.2 Å, Si₂ at 2.1 Å", "bare_work_function_eV": 5.11}, "fit": "1 cell of PtSi(011) on 2 of BaO₂(110), with [100] along [1-10], in 36.5 Å² and 74 atoms; the film is strained by −1.9% and −4.5% in the plane and +3.9% along its normal", "values": {"electron_barrier_eV": 1.2, "hole_barrier_eV": 2.66, "work_of_separation_J_per_m2": 3.06, "shortest_distance_across_A": 1.6, "interface_dipole_eV": 3.29}, "standard_errors": {}, "definitions": {"electron_barrier_eV": "The substrate's conduction edge less the Fermi level.", "hole_barrier_eV": "The Fermi level less the substrate's valence edge.", "work_of_separation_J_per_m2": "The energy to part the interface into two relaxed slabs, with the film still strained.", "shortest_distance_across_A": "The shortest distance between an atom of the substrate and one of the film.", "interface_dipole_eV": "How far joining raises the film's levels against the substrate's, from where a common vacuum level puts them."}, "search": ["the learned potential PET-MAD, with D3's dispersion, relaxed 32 placings, and has a work of separation of 3.12 J/m² for this one", "BaO₂ ends, before relaxing and in one cell of its face, in BaO₂, BaO₂ at 2.7 Å", "PtSi ends, before relaxing and in one cell of its face, in Si₂, Pt₂ at 0.9 Å, Pt₂ at 1.2 Å, Si₂ at 2.1 Å"], "other_endings": [], "bonding": "shortest distance across 1.60 Å (Si–O, the film's atom first); contacts within 1.17 times their covalent radii and 0.7 Å of both atoms' shortest: Si–O 5.5 per nm² at 1.60 Å, Pt–Ba 5.5 per nm² at 3.72–3.74 Å", "structure": {"cell_A": [[3.315, 4.213, 0.0], [-5.354, 4.213, 0.0], [0.0, 0.0, 44.8]], "symbols": "Ba O O Ba O O Ba O O Ba O O Ba O O Ba O O Ba O O Ba O O Ba O O Ba O O Ba O O Ba O O Ba O O Ba O O Si Si Pt Pt Pt Pt Si Si Si Si Pt Pt Pt Pt Si Si Si Si Pt Pt Pt Pt Si Si Si Si Pt Pt Pt Pt Si Si", "substrate_atoms": 42, "positions_from_the_learned_potential_A": [[-1.02, 4.21, 7.02], [-3.11, 5.86, 7.02], [1.08, 2.56, 7.03], [-3.7, 6.32, 9.66], [-0.44, 3.75, 9.63], [-1.6, 4.67, 9.63], [0.0, 0.0, 12.35], [-3.11, 5.86, 12.35], [1.07, 2.57, 12.35], [-3.7, 6.32, 15.03], [-0.43, 3.75, 15.03], [-1.61, 4.67, 15.03], [0.0, 0.0, 17.71], [-3.11, 5.86, 17.71], [1.07, 2.57, 17.71], [1.62, 2.14, 20.46], [-0.57, 3.86, 20.23], [-1.45, 4.55, 21.22], [-0.12, 0.12, 23.16], [-3.29, 6.1, 23.01], [0.83, 2.71, 22.91], [-2.04, 8.42, 7.02], [-2.09, 1.65, 7.02], [0.06, 6.77, 7.03], [0.64, 6.32, 9.66], [-4.77, 3.75, 9.63], [2.73, 4.67, 9.63], [-1.02, 4.21, 12.35], [1.22, 5.86, 12.35], [-3.26, 2.57, 12.35], [0.64, 6.32, 15.03], [-1.45, 7.96, 15.03], [2.73, 4.67, 15.03], [-1.02, 4.21, 17.71], [1.22, 5.86, 17.71], [0.05, 6.78, 17.71], [0.62, 6.33, 20.35], [-4.78, 3.77, 20.44], [-0.6, 0.48, 20.43], [-1.11, 4.25, 23.95], [1.33, 5.27, 24.66], [-3.59, 3.62, 24.7], [1.72, 2.76, 37.78], [-1.51, 4.16, 37.78], [-0.48, 2.19, 36.88], [-1.48, 6.43, 36.88], [-3.56, 4.69, 36.65], [0.72, 4.63, 36.65], [2.91, 4.18, 35.78], [-2.62, 2.66, 35.78], [-2.33, 5.81, 34.74], [-0.08, 3.16, 34.74], [0.85, 1.13, 33.82], [-0.13, 5.38, 33.82], [-2.22, 3.59, 33.46], [2.11, 3.57, 33.45], [-1.07, 7.28, 32.52], [-1.22, 1.6, 32.52], [-0.91, 4.73, 31.55], [1.3, 2.04, 31.56], [-3.1, 4.24, 30.66], [1.29, 4.27, 30.64], [-0.78, 2.5, 30.29], [-1.85, 6.66, 30.26], [0.37, 6.24, 29.44], [0.12, 0.44, 29.35], [0.43, 3.7, 28.3], [-2.78, 5.22, 28.31], [-1.79, 3.18, 27.51], [2.57, 3.28, 27.35], [0.47, 1.47, 27.24], [-0.59, 5.67, 27.37], [1.59, 5.26, 26.24], [-3.86, 3.62, 26.27]], "relaxed_positions_A": [[-1.02, 4.21, 7.02], [-3.11, 5.86, 7.02], [1.08, 2.56, 7.03], [-3.7, 6.32, 9.66], [-0.44, 3.75, 9.63], [-1.6, 4.67, 9.63], [0.0, 0.0, 12.35], [-3.11, 5.86, 12.35], [1.07, 2.57, 12.35], [-3.7, 6.32, 15.03], [-0.43, 3.75, 15.03], [-1.61, 4.67, 15.03], [0.0, 0.0, 17.71], [-3.11, 5.86, 17.71], [1.07, 2.57, 17.71], [1.62, 2.14, 20.48], [-0.6, 3.88, 20.21], [-1.44, 4.54, 21.24], [-0.12, 0.12, 23.2], [-3.3, 6.09, 22.99], [0.83, 2.72, 22.89], [-2.04, 8.42, 7.02], [-2.09, 1.65, 7.02], [0.06, 6.77, 7.03], [0.64, 6.32, 9.66], [-4.77, 3.75, 9.63], [2.73, 4.67, 9.63], [-1.02, 4.21, 12.35], [1.22, 5.86, 12.35], [-3.26, 2.57, 12.35], [0.64, 6.32, 15.03], [-1.45, 7.96, 15.03], [2.73, 4.67, 15.03], [-1.02, 4.21, 17.71], [1.22, 5.86, 17.71], [0.05, 6.78, 17.71], [0.62, 6.33, 20.4], [-4.78, 3.77, 20.42], [-0.59, 0.47, 20.42], [-1.11, 4.26, 23.97], [1.3, 5.25, 24.68], [-3.56, 3.64, 24.7], [1.76, 2.71, 37.78], [-1.48, 4.12, 37.78], [-0.45, 2.15, 36.88], [-1.45, 6.39, 36.88], [-3.53, 4.64, 36.65], [0.76, 4.58, 36.65], [2.95, 4.14, 35.78], [-2.58, 2.62, 35.78], [-2.3, 5.77, 34.74], [-0.05, 3.12, 34.74], [0.89, 1.09, 33.83], [-0.1, 5.33, 33.82], [-2.18, 3.55, 33.46], [2.14, 3.53, 33.45], [-1.04, 7.24, 32.52], [-1.19, 1.55, 32.53], [-0.88, 4.69, 31.56], [1.33, 1.99, 31.56], [-3.05, 4.2, 30.67], [1.32, 4.21, 30.65], [-0.76, 2.45, 30.28], [-1.83, 6.64, 30.25], [0.39, 6.2, 29.45], [0.15, 0.4, 29.36], [0.46, 3.68, 28.29], [-2.77, 5.19, 28.3], [-1.76, 3.16, 27.49], [2.59, 3.24, 27.31], [0.48, 1.44, 27.25], [-0.58, 5.66, 27.37], [1.6, 5.25, 26.25], [-3.85, 3.6, 26.27]], "largest_force_eV_per_A": 0.041}, "notes_on_the_results": {"known_limit": "The crystals have begun to react or mix, which the values include, where atoms have lost at least half of their shortest bonds to their own crystal and are bonded to the other: 2 O of BaO₂ (from O to Si). Against measurements of liquid metals on crystals with a gap, this method's works of separation did worse than predicting no change. They are those of ideal, clean faces, and can be many times the measured ones, above all on diamond, SiC and nitrides. Our DFT code often warns that a k-mesh, which is shifted off Γ, lacks the crystal's symmetry. For 107 bulk crystals with that warning, the HSE06 gaps were within 0.1 eV of VASP's. Its effect on the slabs is untested.", "warnings": ["The interface has rearranged, moving an atom of O in BaO₂ by 2.0 Å. The work includes that, and another search could end elsewhere."]}, "run_times": ["structure search with the learned potential PET-MAD and D3 (74 atoms): 201 s on 16 vCPUs (AMD EPYC).", "r²SCAN+rVV10 potentials and edges of a bulk crystal in our DFT code (3 atoms): 4 s on 16 vCPUs (Intel Xeon).", "HSE06 band edges of a bulk crystal in our DFT code (3 atoms): 8 s on 16 vCPUs (AMD EPYC).", "r²SCAN+rVV10 relaxation of a slab in our DFT code, 3 runs (32 to 74 atoms): 49 to 1,007 s each on 16 vCPUs (Intel Xeon).", "r²SCAN+rVV10 single point of a slab in our DFT code, 3 runs (32 to 74 atoms): 27 to 121 s each on 16 vCPUs (AMD EPYC)."]}